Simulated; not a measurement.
{"material": "P4/nmm BaHCl(001) on P-4m2 AlInP₂(100) [zincblende (110)]", "family": "junctions of semiconductors and insulators", "design": {"substrate": "AlInP2", "film": "BaHCl", "fit": 1}, "method": "One abrupt interface between two stoichiometric slabs in vacuum, at 0 K, with the film strained to the substrate. Indices are on the axes of each space group's standard setting. Each crystal was relaxed beforehand in r²SCAN+rVV10 in VASP. The learned potential PET-MAD ranked its faces and endings, and with D3 chose the arrangement, and but for magnetic metals and some other magnets set the film's thinning and inner displacements and each slab's far face, which DFT holds as they are. r²SCAN+rVV10 in our DFT code (PAW, 480 eV, dipole correction) relaxed up to 6 Å on each side of the interface, and the same atoms of each slab alone, for up to three pairs of endings. The values are those of the pair with the highest work of separation less the cost of its two cuts, which is the potential's less what the bare slabs gain in DFT. Band edges are those of the unstrained bulk crystals in HSE06, plus any spin–orbit shift from r²SCAN in VASP, lined up by the atoms' potentials in each slab's middle, and followed to the interface along any field there.", "check_against_measurements": {"summary": "The valence offsets were compared with published measurements on 103 pairs, whatever face was measured, and the conduction offsets on 40, many of them derived from measured gaps. They were 0.91 and 0.93 eV off (root mean square). Half of the valence offsets were within 0.38 eV, but 19 missed by over 1 eV, and the worst by 3.9 eV. Sorted afterwards, those with a face that is said to be made neutral by a partly filled plane, or with a warning of a field, did no better than predicting no change, and those with a gap of over 6 eV were about 1.2 eV off. The work and the dipole are unchecked. About a fifth of the library was added after this comparison: most of its magnets, ordered alloys and semimetals, every crystal of over 24 atoms, and those with Pr, Nd or a noble gas.", "properties": {"valence offset": {"bar": "missed, with a mean error in a change of 0.92 eV, against a bar of 0.35 and 1.76 for predicting no change", "least_change_taken_as_resolved": "0.95 eV"}, "conduction offset": {"bar": "missed, with a mean error in a change of 0.70 eV, against a bar of 0.35 and 1.42 for predicting no change", "least_change_taken_as_resolved": "0.95 eV"}}}, "warnings": ["Under this face, AlInP₂'s ordered cell has planes with unlike shares of In and Al, where a random alloy's are alike. So its bare levels and the values belong to this ordering and ending, and needn't be the alloy's.", "AlInP₂ is a small ordered cell, which stands for a crystal whose mixed atoms are usually disordered. Its gap and band edges may differ from a random one's by a few tenths of an eV.", "Nothing tests how far the two crystals would react in time, or whether this interface could be grown. Other faces, endings or oxygen contents can give very different values."], "caution": "Some of these results are doubtful; see the notes after them.", "substrate": {"formula": "AlInP2", "space_group": "P-4m2", "lattice_lengths_A": [4.0, 4.0, 5.688], "face": "(100)", "cells_in_the_ending": 1, "outer_planes_before_relaxing": "AlP, InP at 2.0 Å", "on_the_relaxed_bare_face": "each element's outermost atom lies at a depth of 0.0 Å for P, 0.7 Å for Al and 2.1 Å for In", "hse06_gap_eV": 2.19, "r2scan_rvv10_gap_without_spin_orbit_coupling_eV": 1.84, "spin_orbit_coupling_included": true, "bare_ionisation_energy_eV": 5.94, "bare_electron_affinity_eV": 3.76}, "film": {"formula": "BaHCl", "space_group": "P4/nmm", "lattice_lengths_A": [4.369, 4.369, 7.188], "face": "(001)", "cells_in_the_ending": 1, "outer_planes_before_relaxing": "Cl, Ba at 1.0 Å, H₂ at 2.5 Å", "on_the_relaxed_bare_face": "each element's outermost atom lies at a depth of 0.0 Å for Cl, 1.1 Å for Ba and 2.6 Å for H", "note": "The lattice lengths are the unstrained crystal's, and the bare levels the strained film's.", "hse06_gap_eV": 4.43, "r2scan_rvv10_gap_without_spin_orbit_coupling_eV": 3.65, "spin_orbit_coupling_included": true, "bare_ionisation_energy_eV": 6.48, "bare_electron_affinity_eV": 2.05}, "fit": "6 cells of BaHCl(001) on 5 of AlInP₂(100), with [120] along [02-1], in 113.7 Å² and 208 atoms; the film is strained by +2.4% and −3.0% in the plane and +0.5% along its normal", "values": {"valence_offset_eV": -1.54, "conduction_offset_eV": 0.71, "work_of_separation_J_per_m2": 0.34, "shortest_distance_across_A": 2.33, "interface_dipole_eV": -0.99, "alignment": "straddling (type I), with the lower conduction edge in AlInP₂ and the higher valence edge in AlInP₂"}, "standard_errors": {}, "definitions": {"valence_offset_eV": "The film's valence edge less the substrate's.", "conduction_offset_eV": "The film's conduction edge less the substrate's.", "work_of_separation_J_per_m2": "The energy to part the interface into two relaxed slabs, with the film still strained.", "shortest_distance_across_A": "The shortest distance between an atom of the substrate and one of the film.", "interface_dipole_eV": "How far joining raises the film's levels against the substrate's, from where a common vacuum level puts them."}, "search": ["the learned potential PET-MAD, with D3's dispersion, relaxed 32 placings of 2 pairs of endings, and has a work of separation of 0.35 J/m² for this one", "AlInP₂ ends, before relaxing and in one cell of its face, in AlP, InP at 2.0 Å", "BaHCl ends, before relaxing and in one cell of its face, in Cl, Ba at 1.0 Å, H₂ at 2.5 Å", "AlInP₂'s indices are on its ordered cell's axes, and its (100) is the (110) face of its parent zincblende"], "other_endings": ["in the same DFT with AlInP₂ ending in InP, AlP at 2.0 Å, which ranks 0.09 J/m² behind: valence offset −1.18 eV, conduction offset +1.07 eV, dipole −0.47 eV and work of separation 0.26 J/m², with a bare ionisation energy of 5.78 eV for AlInP₂ and Cl–In nearest across (its joined cell's furthest atom, of In, moved 0.62 Å)"], "bonding": "shortest distance across 2.33 Å (Cl–Al, the film's atom first); contacts within 1.17 times their covalent radii and 0.7 Å of both atoms' shortest: Cl–Al 2.6 per nm² at 2.33–2.37 Å, Ba–P 2.6 per nm² at 3.37–3.65 Å", "structure": {"cell_A": [[-7.999, 5.688, 0.0], [-4.0, -11.376, 0.0], [0.0, 0.0, 53.76]], "symbols": "In P Al P In P Al P In P Al P In P Al P In P Al P In P Al P In P Al P In P Al P In P Al P In P Al P In P Al P In P Al P In P Al P In P Al P In P Al P In P Al P In P Al P In P Al P In P Al P In P Al P In P Al P In P Al P In P Al P In P Al P In P Al P Cl Ba H H Ba Cl Cl Ba H H Ba Cl Cl Ba H H Ba Cl Cl Ba H H Ba Cl Cl Ba H H Ba Cl Cl Ba H H Ba Cl Cl Ba H H Ba Cl Cl Ba H H Ba Cl Cl Ba H H Ba Cl Cl Ba H H Ba Cl Cl Ba H H Ba Cl Cl Ba H H Ba Cl Cl Ba H H Ba Cl Cl Ba H H Ba Cl Cl Ba H H Ba Cl Cl Ba H H Ba Cl Cl Ba H H Ba Cl Cl Ba H H Ba Cl", "substrate_atoms": 100, "positions_from_the_learned_potential_A": [[-8.01, -6.11, 7.41], [-6.0, -1.75, 6.83], [-6.0, -2.87, 8.91], [-8.0, -4.16, 8.96], [-8.0, -5.71, 11.0], [-6.0, -1.58, 10.96], [-6.0, -2.84, 12.97], [-8.0, -4.14, 12.97], [-8.0, -5.69, 14.97], [-6.0, -1.55, 14.97], [-6.0, -2.84, 16.97], [-8.0, -4.14, 16.97], [-8.0, -5.69, 18.97], [-6.0, -1.55, 18.97], [-6.01, -2.87, 20.94], [-8.01, -4.16, 21.0], [-7.99, -5.63, 23.1], [-6.01, -1.58, 22.92], [-5.98, -2.96, 24.82], [-7.98, -4.18, 25.16], [-8.01, -0.42, 7.41], [-6.0, 3.94, 6.83], [-6.0, 2.82, 8.91], [-8.0, 1.53, 8.96], [-8.0, -0.02, 11.0], [-6.0, 4.11, 10.96], [-6.0, 2.84, 12.97], [-8.0, 1.55, 12.97], [-8.0, -0.0, 14.97], [-6.0, 4.14, 14.97], [-6.0, 2.84, 16.97], [-8.0, 1.55, 16.97], [-8.0, -0.0, 18.97], [-6.0, 4.14, 18.97], [-6.01, 2.82, 20.92], [-8.0, 1.51, 21.04], [-8.0, -0.04, 23.1], [-6.0, 4.22, 22.84], [-6.03, 2.49, 24.36], [-7.96, 1.48, 25.19], [-4.01, -6.11, 7.41], [-2.0, -1.75, 6.83], [-2.0, -2.87, 8.91], [-4.0, -4.16, 8.96], [-4.0, -5.71, 11.0], [-2.0, -1.58, 10.96], [-2.0, -2.84, 12.97], [-4.0, -4.14, 12.97], [-4.0, -5.69, 14.97], [-2.0, -1.55, 14.97], [-2.0, -2.84, 16.97], [-4.0, -4.14, 16.97], [-4.0, -5.69, 18.97], [-2.0, -1.55, 18.97], [-2.0, -2.88, 20.94], [-4.01, -4.16, 20.99], [-3.96, -5.61, 23.08], [-2.02, -1.54, 22.91], [-1.96, -2.99, 24.75], [-3.93, -4.2, 25.17], [-4.01, -0.42, 7.41], [-6.0, -7.44, 6.83], [-6.0, -8.56, 8.91], [-4.0, 1.53, 8.96], [-4.0, -0.02, 11.0], [-6.0, -7.27, 10.96], [-6.0, -8.53, 12.97], [-4.0, 1.55, 12.97], [-4.0, -0.0, 14.97], [-6.0, -7.24, 14.97], [-6.0, -8.53, 16.97], [-4.0, 1.55, 16.97], [-4.0, -0.0, 18.97], [-6.0, -7.24, 18.97], [-6.0, -8.53, 20.94], [-4.0, 1.54, 20.99], [-4.04, -0.02, 23.0], [-5.99, -7.17, 22.91], [-6.07, -8.93, 24.41], [-4.09, 1.48, 25.1], [-8.01, 5.27, 7.41], [-10.0, -1.75, 6.83], [-10.0, -2.87, 8.91], [-4.0, -9.85, 8.96], [-8.0, 5.67, 11.0], [-10.0, -1.58, 10.96], [-10.0, -2.84, 12.97], [-4.0, -9.83, 12.97], [0.0, 0.0, 14.97], [-10.0, -1.55, 14.97], [-10.0, -2.84, 16.97], [-4.0, -9.83, 16.97], [0.0, 0.0, 18.97], [-10.0, -1.55, 18.97], [-10.0, -2.84, 20.97], [-4.0, -9.82, 20.98], [-0.04, -0.0, 22.98], [-10.03, -1.55, 22.99], [-10.07, -3.09, 24.79], [-4.11, -10.0, 25.11], [-6.05, 2.36, 46.93], [-9.05, -6.17, 45.88], [-8.06, -8.07, 44.37], [-7.06, 4.25, 44.38], [-6.06, 2.36, 42.88], [-9.05, -6.18, 41.87], [-6.05, 2.36, 39.68], [-9.05, -6.17, 38.67], [-8.06, -8.07, 37.15], [-7.05, 4.25, 37.17], [-6.05, 2.35, 35.66], [-9.05, -6.18, 34.65], [-6.05, 2.36, 32.45], [-9.12, -6.19, 31.39], [-8.09, -8.06, 30.03], [-7.12, 4.13, 29.82], [-5.98, 2.24, 28.26], [-9.12, -6.33, 27.66], [-8.05, -3.33, 46.93], [-7.05, -0.48, 45.88], [-6.06, -2.38, 44.37], [-9.06, -1.44, 44.38], [-8.06, -3.33, 42.88], [-7.05, -0.49, 41.87], [-8.05, -3.33, 39.68], [-7.05, -0.49, 38.67], [-6.06, -2.38, 37.15], [-9.05, -1.44, 37.17], [-8.05, -3.33, 35.66], [-7.05, -0.49, 34.65], [-8.05, -3.33, 32.45], [-7.14, -0.45, 31.46], [-6.17, -2.28, 30.03], [-9.05, -1.34, 29.77], [-8.02, -3.39, 28.4], [-6.26, -1.41, 26.54], [-2.05, -5.22, 46.93], [-1.05, -2.38, 45.88], [-8.06, 1.41, 44.37], [-3.06, -3.33, 44.38], [-2.06, -5.23, 42.88], [-1.05, -2.39, 41.87], [-2.05, -5.23, 39.68], [-1.05, -2.38, 38.67], [-8.06, 1.41, 37.15], [-3.05, -3.33, 37.17], [-2.05, -5.23, 35.66], [-1.05, -2.39, 34.65], [-2.05, -5.23, 32.45], [-0.99, -2.42, 31.47], [-8.05, 1.41, 29.67], [-2.91, -3.32, 29.99], [-2.11, -5.03, 28.16], [-1.66, -1.88, 26.85], [-4.05, -1.43, 46.93], [-3.05, 1.41, 45.88], [-2.06, -0.49, 44.37], [-5.06, 0.46, 44.38], [-4.06, -1.43, 42.88], [-3.05, 1.41, 41.87], [-4.05, -1.44, 39.68], [-3.05, 1.41, 38.67], [-2.06, -0.49, 37.15], [-5.05, 0.46, 37.17], [-4.05, -1.44, 35.66], [-3.05, 1.41, 34.65], [-4.05, -1.44, 32.45], [-3.02, 1.42, 31.38], [-1.92, -0.57, 30.01], [-5.21, 0.48, 29.99], [-4.07, -1.42, 28.7], [-2.96, 1.41, 28.13], [-4.05, -10.91, 46.93], [-3.05, -8.07, 45.88], [-10.06, -4.28, 44.37], [-5.06, -9.02, 44.38], [-4.06, -10.91, 42.88], [-3.05, -8.07, 41.87], [-4.05, -10.92, 39.68], [-3.05, -8.07, 38.67], [-10.06, -4.28, 37.15], [-5.05, -9.02, 37.17], [-4.05, -10.92, 35.66], [-3.05, -8.07, 34.65], [-4.05, -10.92, 32.45], [-3.0, -8.05, 31.44], [-10.09, -4.23, 29.88], [-4.9, -8.95, 29.93], [-4.02, -10.91, 28.36], [-10.47, -2.07, 26.89], [-6.05, -7.12, 46.93], [-5.05, -4.27, 45.88], [-4.06, -6.18, 44.37], [-7.06, -5.23, 44.38], [-6.06, -7.12, 42.88], [-5.05, -4.28, 41.87], [-6.05, -7.12, 39.68], [-5.05, -4.28, 38.67], [-4.06, -6.17, 37.15], [-7.05, -5.23, 37.17], [-6.05, -7.13, 35.66], [-5.05, -4.28, 34.65], [-6.05, -7.12, 32.45], [-5.05, -4.29, 31.38], [-3.97, -6.26, 29.9], [-7.14, -5.28, 30.06], [-6.11, -7.08, 28.55], [-5.12, -4.27, 28.19]], "relaxed_positions_A": [[-8.01, -6.11, 7.41], [-6.0, -1.75, 6.83], [-6.0, -2.87, 8.91], [-8.0, -4.16, 8.96], [-8.0, -5.71, 11.0], [-6.0, -1.58, 10.96], [-6.0, -2.84, 12.97], [-8.0, -4.14, 12.97], [-8.0, -5.69, 14.97], [-6.0, -1.55, 14.97], [-6.0, -2.84, 16.97], [-8.0, -4.14, 16.97], [-8.0, -5.69, 18.97], [-6.0, -1.55, 18.97], [-6.01, -2.87, 20.94], [-8.01, -4.16, 21.01], [-7.98, -5.63, 23.11], [-6.0, -1.57, 22.93], [-5.98, -2.95, 24.84], [-7.98, -4.18, 25.17], [-8.01, -0.42, 7.41], [-6.0, 3.94, 6.83], [-6.0, 2.82, 8.91], [-8.0, 1.53, 8.96], [-8.0, -0.02, 11.0], [-6.0, 4.11, 10.96], [-6.0, 2.84, 12.97], [-8.0, 1.55, 12.97], [-8.0, 0.0, 14.97], [-6.0, 4.14, 14.97], [-6.0, 2.84, 16.97], [-8.0, 1.55, 16.97], [-8.0, 0.0, 18.97], [-6.0, 4.14, 18.97], [-6.01, 2.82, 20.92], [-8.0, 1.51, 21.04], [-8.0, -0.03, 23.11], [-6.0, 4.21, 22.86], [-6.04, 2.49, 24.39], [-7.97, 1.47, 25.21], [-4.01, -6.11, 7.41], [-2.0, -1.75, 6.83], [-2.0, -2.87, 8.91], [-4.0, -4.16, 8.96], [-4.0, -5.71, 11.0], [-2.0, -1.58, 10.96], [-2.0, -2.84, 12.97], [-4.0, -4.14, 12.97], [-4.0, -5.69, 14.97], [-2.0, -1.55, 14.97], [-2.0, -2.84, 16.97], [-4.0, -4.14, 16.97], [-4.0, -5.69, 18.97], [-2.0, -1.55, 18.97], [-2.01, -2.87, 20.95], [-4.01, -4.17, 20.99], [-3.96, -5.61, 23.1], [-2.02, -1.54, 22.93], [-1.95, -2.99, 24.78], [-3.94, -4.19, 25.18], [-4.01, -0.42, 7.41], [-6.0, -7.44, 6.83], [-6.0, -8.56, 8.91], [-4.0, 1.53, 8.96], [-4.0, -0.02, 11.0], [-6.0, -7.27, 10.96], [-6.0, -8.53, 12.97], [-4.0, 1.55, 12.97], [-4.0, 0.0, 14.97], [-6.0, -7.24, 14.97], [-6.0, -8.53, 16.97], [-4.0, 1.55, 16.97], [-4.0, 0.0, 18.97], [-6.0, -7.24, 18.97], [-6.0, -8.52, 20.95], [-4.0, 1.54, 20.99], [-4.04, -0.02, 23.01], [-5.98, -7.18, 22.93], [-6.06, -8.94, 24.45], [-4.08, 1.47, 25.11], [-8.01, 5.27, 7.41], [-10.0, -1.75, 6.83], [-10.0, -2.87, 8.91], [-4.0, -9.85, 8.96], [-8.0, 5.67, 11.0], [-10.0, -1.58, 10.96], [-10.0, -2.84, 12.97], [-4.0, -9.83, 12.97], [0.0, 0.0, 14.97], [-10.0, -1.55, 14.97], [-10.0, -2.84, 16.97], [-4.0, -9.83, 16.97], [0.0, 0.0, 18.97], [-10.0, -1.55, 18.97], [-9.99, -2.83, 20.98], [-4.0, -9.82, 20.98], [-0.05, 0.0, 23.0], [-10.02, -1.55, 23.0], [-10.06, -3.08, 24.81], [-4.09, -10.0, 25.13], [-6.05, 2.36, 46.95], [-9.05, -6.17, 45.9], [-8.05, -8.07, 44.39], [-7.05, 4.25, 44.4], [-6.05, 2.36, 42.9], [-9.05, -6.18, 41.89], [-6.05, 2.36, 39.69], [-9.05, -6.17, 38.68], [-8.05, -8.07, 37.17], [-7.05, 4.25, 37.19], [-6.05, 2.35, 35.67], [-9.05, -6.18, 34.66], [-6.05, 2.36, 32.47], [-9.12, -6.19, 31.43], [-8.1, -8.06, 30.05], [-7.13, 4.12, 29.85], [-5.97, 2.25, 28.33], [-9.12, -6.33, 27.65], [-8.05, -3.33, 46.95], [-7.05, -0.48, 45.9], [-6.05, -2.38, 44.39], [-9.05, -1.44, 44.4], [-8.05, -3.33, 42.9], [-7.05, -0.49, 41.89], [-8.05, -3.33, 39.69], [-7.05, -0.49, 38.68], [-6.05, -2.38, 37.17], [-9.05, -1.44, 37.19], [-8.05, -3.33, 35.67], [-7.05, -0.49, 34.66], [-8.05, -3.33, 32.47], [-7.13, -0.45, 31.5], [-6.17, -2.27, 30.04], [-9.03, -1.33, 29.78], [-8.02, -3.4, 28.45], [-6.28, -1.4, 26.55], [-2.05, -5.22, 46.95], [-1.05, -2.38, 45.9], [-8.05, 1.41, 44.39], [-3.05, -3.33, 44.4], [-2.05, -5.23, 42.9], [-1.05, -2.39, 41.89], [-2.05, -5.23, 39.69], [-1.05, -2.38, 38.68], [-8.05, 1.41, 37.17], [-3.05, -3.33, 37.19], [-2.05, -5.23, 35.67], [-1.05, -2.39, 34.66], [-2.05, -5.23, 32.47], [-0.99, -2.42, 31.5], [-8.05, 1.41, 29.71], [-2.91, -3.31, 30.01], [-2.12, -5.04, 28.22], [-1.65, -1.88, 26.85], [-4.05, -1.43, 46.95], [-3.05, 1.41, 45.9], [-2.05, -0.49, 44.39], [-5.05, 0.46, 44.4], [-4.05, -1.43, 42.9], [-3.05, 1.41, 41.89], [-4.05, -1.44, 39.69], [-3.05, 1.41, 38.68], [-2.05, -0.49, 37.17], [-5.05, 0.46, 37.19], [-4.05, -1.44, 35.67], [-3.05, 1.41, 34.66], [-4.05, -1.44, 32.47], [-3.01, 1.41, 31.4], [-1.91, -0.59, 30.02], [-5.2, 0.47, 30.01], [-4.06, -1.42, 28.72], [-2.95, 1.4, 28.13], [-4.05, -10.91, 46.95], [-3.05, -8.07, 45.9], [-10.05, -4.28, 44.39], [-5.05, -9.02, 44.4], [-4.05, -10.91, 42.9], [-3.05, -8.07, 41.89], [-4.05, -10.92, 39.69], [-3.05, -8.07, 38.68], [-10.05, -4.28, 37.17], [-5.05, -9.02, 37.19], [-4.05, -10.92, 35.67], [-3.05, -8.07, 34.66], [-4.05, -10.92, 32.47], [-2.99, -8.05, 31.48], [-10.08, -4.23, 29.91], [-4.87, -8.95, 29.96], [-4.01, -10.91, 28.4], [-10.47, -2.08, 26.92], [-6.05, -7.12, 46.95], [-5.05, -4.27, 45.9], [-4.05, -6.18, 44.39], [-7.05, -5.23, 44.4], [-6.05, -7.12, 42.9], [-5.05, -4.28, 41.89], [-6.05, -7.12, 39.69], [-5.05, -4.28, 38.68], [-4.05, -6.17, 37.17], [-7.05, -5.23, 37.19], [-6.05, -7.13, 35.67], [-5.05, -4.28, 34.66], [-6.05, -7.12, 32.47], [-5.05, -4.29, 31.4], [-3.94, -6.27, 29.91], [-7.14, -5.29, 30.08], [-6.11, -7.1, 28.6], [-5.12, -4.28, 28.2]], "largest_force_eV_per_A": 0.055}, "notes_on_the_results": {"warnings": ["The joined cell has rearranged, moving an atom of Cl in BaHCl by 1.5 Å, and another search could end elsewhere."]}, "run_times": ["structure search with the learned potential PET-MAD and D3 (208 atoms): 371 s on 16 vCPUs (AMD EPYC).", "r²SCAN+rVV10 potentials and edges of a bulk crystal in our DFT code, 2 runs (4 to 6 atoms): 5 s each on 16 vCPUs (AMD EPYC).", "HSE06 band edges of a bulk crystal in our DFT code, 2 runs (4 to 6 atoms): 6 to 7 s each on 16 vCPUs (AMD EPYC).", "r²SCAN+rVV10 relaxation of a slab in our DFT code, 5 runs (100 to 208 atoms): 53 to 864 s each on 16 vCPUs (Intel Xeon).", "r²SCAN+rVV10 single point of a slab in our DFT code, 5 runs (100 to 208 atoms): 39 to 250 s each on 16 vCPUs (Intel Xeon)."]}